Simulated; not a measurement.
{"series": "Pairs of Si on a site of Al with a defect on a site of O in θ-Al2O3, at the charge +1", "what_changes": "the partner", "about": "These values are gathered from the members' own records, and the series may have further members that aren't given here. A pair of members is compared in the methods that have both. The methods disagree on it if two put it in opposite orders, each by more than any stated margin, and it's otherwise too close to tell if one is within that margin. Signs are counted likewise. A percentage is null where the mean size is within the margin. Agreement between methods doesn't show that they're right.", "quantities": [{"quantity": "the relaxation volume with the Fermi level tied to the conduction band's edge, in Å³", "methods_and_checks": ["Plane-wave PAW DFT, from supercells' stresses, with each method on its own lattice. Against measurements, and as a share of their mean size, HSE06 missed the volumes of 12 dopants in Si, Ge, GaAs and diamond by 20% on average, the pressure shifts of 16 levels in Si, Ge, GaAs and InP by 19%, and the traceless dipoles of 6 defects in Si and diamond by 26%, with every clear sign right. Most of those levels' shifts are largely the band's own. No other host was checked, and so no oxide or nitride."], "members": [{"member": "N on a site of O", "HSE06": 7.7, "DD-r²SCAN": 7.7, "r²SCAN": 7.5}, {"member": "a vacancy of O", "HSE06": 4.0, "DD-r²SCAN": 4.1, "r²SCAN": 3.9}], "agreement": {"margin": 0.7, "all methods": {"on_each_member's_sign": {"agree": 2, "disagree": 0}, "on_each_pair's_order": {"agree": 1, "disagree": 0}}, "DD-r²SCAN against HSE06": {"on_each_member's_sign": {"agree": 2, "disagree": 0}, "on_each_pair's_order": {"agree": 1, "disagree": 0}, "mean_difference": 0.05, "mean_absolute_difference_as_percent_of_the_mean_size": 0.9, "mean_absolute_difference_in_changes_between_members_as_percent_of_their_mean_size": 2.7}, "r²SCAN against HSE06": {"on_each_member's_sign": {"agree": 2, "disagree": 0}, "on_each_pair's_order": {"agree": 1, "disagree": 0}, "mean_difference": -0.15, "mean_absolute_difference_as_percent_of_the_mean_size": 2.6, "mean_absolute_difference_in_changes_between_members_as_percent_of_their_mean_size": 2.7}}}]}